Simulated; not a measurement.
{"material": "Pnma NiGe(101) on Fm-3m ThO₂(111)", "family": "metals on semiconductors and insulators", "design": {"substrate": "ThO2", "film": "NiGe", "fit": 1}, "method": "One abrupt interface between two stoichiometric slabs in vacuum, at 0 K, with the film strained to the substrate. Indices are on the axes of each space group's standard setting. Each crystal was relaxed beforehand in r²SCAN+rVV10 in VASP. The learned potential PET-MAD ranked its faces and endings, and with D3 chose the arrangement, and but for magnetic metals and some other magnets set the film's thinning and inner displacements and each slab's far face, which DFT holds as they are. r²SCAN+rVV10 in our DFT code (PAW, 480 eV, dipole correction) relaxed up to 6 Å on each side of the interface, and the same atoms of each slab alone, for up to three pairs of endings. The values are those of the pair with the highest work of separation less the cost of its two cuts, which is the potential's less what the bare slabs gain in DFT. Band edges are those of the unstrained bulk crystals in HSE06, plus any spin–orbit shift from r²SCAN in VASP, lined up by the atoms' potentials in each slab's middle, and followed to the interface along any field there.", "check_against_measurements": {"summary": "The barriers were compared with published measurements on 249 pairs, whatever face was measured and with a pair's two barriers related by its measured gap, and were 0.45 eV off for electrons and 0.53 for holes (root mean square), with the largest misses on wide gaps. Their differences between two substrates under one metal beat predicting none, though for electrons only narrowly without the gaps of over 5 eV, but those between two metals on one substrate didn't: they were 0.44 eV off against 0.38, though 70% of those measured at 0.2 eV or more had the right sign. The works were compared with those of 62 pairs, mostly from liquid drops on ceramics or glass and then raised by 28% (the median by which the solid metals' calculated surface energies exceed their liquids' measured surface tensions), and were 0.76 J/m² too high on average, most of all on nitrides, SiC and diamond, and their differences were worse than predicting none (1.04 against 0.54 J/m²). The dipole is unchecked. Where two metals' barriers were calculated to differ by 0.65 eV or more, the measured difference was typically a third of that, so a ranking of metals is the calculation's, and may not hold in real contacts. The 25 electron barriers that were calculated at 0.6 eV or less, with 1.5 eV or more for holes, were 0.5 eV too low on average. About a fifth of the library was added after this comparison: most of its magnets, ordered alloys and semimetals, every crystal of over 24 atoms, and those with Pr, Nd or a noble gas. Eleven electron barriers with those metals, seven of them Cr's, were then 0.77 eV off, or 0.43 without Cr on BN, which was 2.2 eV too low. Three more were stopped unfinished.", "properties": {"electron barrier": {"bar": "missed, with an error in a change of substrate of 0.63 eV, against a bar of 0.40 and 1.31 for predicting no change", "least_change_taken_as_resolved": "0.65 eV"}, "hole barrier": {"bar": "missed, with an error in a change of substrate of 0.80 eV, against a bar of 0.40 and 1.71 for predicting no change", "least_change_taken_as_resolved": "0.8 eV"}}, "failed": {"a barrier's change between two metals on one substrate": "an error of 0.44 eV, against a bar of 0.40 and 0.38 for predicting no change", "work of separation": "an error in a change of 1.04 J/m², against a bar of 0.45 and 0.54 for predicting no change"}}, "known_limit": "Against measurements of liquid metals on crystals with a gap, this method's works of separation did worse than predicting no change. They are those of ideal, clean faces, and can be many times the measured ones, above all on diamond, SiC and nitrides. Our DFT code often warns that a k-mesh, which is shifted off Γ, lacks the crystal's symmetry. For 107 bulk crystals with that warning, the HSE06 gaps were within 0.1 eV of VASP's. Its effect on the slabs is untested.", "warnings": ["Nothing tests how far the two crystals would react in time, or whether this interface could be grown. Other faces, endings or oxygen contents can give very different values."], "substrate": {"formula": "ThO2", "space_group": "Fm-3m", "lattice_lengths_A": [5.59, 5.59, 5.59], "face": "(111)", "cells_in_the_ending": 1, "outer_planes_before_relaxing": "O, Th at 0.8 Å, O at 1.6 Å", "on_the_relaxed_bare_face": "each element's outermost atom lies at a depth of 0.0 Å for O and 0.8 Å for Th", "hse06_gap_eV": 6.03, "r2scan_rvv10_gap_without_spin_orbit_coupling_eV": 4.88, "spin_orbit_coupling_included": true, "bare_ionisation_energy_eV": 6.94, "bare_electron_affinity_eV": 0.91}, "film": {"formula": "NiGe", "space_group": "Pnma", "lattice_lengths_A": [5.315, 3.426, 5.777], "face": "(101)", "cells_in_the_ending": 1, "outer_planes_before_relaxing": "Ni₂Ge, Ge at 0.8 Å, Ge at 1.6 Å, Ni₂Ge at 2.4 Å", "on_the_relaxed_bare_face": "each element's outermost atom lies at a depth of 0.0 Å for Ge and 0.1 Å for Ni", "note": "The lattice lengths are the unstrained crystal's, and the bare levels the strained film's.", "bare_work_function_eV": 4.74}, "fit": "2 cells of NiGe(101) on 4 of ThO₂(111), with [010] along [1-21], in 54.1 Å² and 120 atoms; the film is strained by +0.7% and −0.1% in the plane and +0.0% along its normal", "values": {"electron_barrier_eV": 2.62, "hole_barrier_eV": 3.41, "work_of_separation_J_per_m2": 0.99, "shortest_distance_across_A": 1.99, "interface_dipole_eV": 1.21}, "standard_errors": {}, "definitions": {"electron_barrier_eV": "The substrate's conduction edge less the Fermi level.", "hole_barrier_eV": "The Fermi level less the substrate's valence edge.", "work_of_separation_J_per_m2": "The energy to part the interface into two relaxed slabs, with the film still strained.", "shortest_distance_across_A": "The shortest distance between an atom of the substrate and one of the film.", "interface_dipole_eV": "How far joining raises the film's levels against the substrate's, from where a common vacuum level puts them."}, "search": ["the learned potential PET-MAD, with D3's dispersion, relaxed 32 placings of 2 pairs of endings, and has a work of separation of 1.06 J/m² for this one", "ThO₂ ends, before relaxing and in one cell of its face, in O, Th at 0.8 Å, O at 1.6 Å", "NiGe ends, before relaxing and in one cell of its face, in Ni₂Ge, Ge at 0.8 Å, Ge at 1.6 Å, Ni₂Ge at 2.4 Å"], "other_endings": ["in the same DFT with NiGe ending in Ge, Ni₂Ge at 0.8 Å, Ni₂Ge at 2.3 Å, which ranks 0.06 J/m² behind: electron barrier 2.37 eV, hole barrier 3.66 eV, dipole +1.72 eV and work of separation 0.83 J/m², with a bare work function of 5.00 eV for NiGe and Ge–O nearest across (its joined cell's furthest atom, of O, moved 0.56 Å)"], "bonding": "shortest distance across 1.99 Å (Ni–O, the film's atom first); contacts within 1.17 times their covalent radii and 0.7 Å of both atoms' shortest: Ni–O 5.5 per nm² at 1.99–2.04 Å, Ge–Th 7.4 per nm² at 3.16–3.81 Å, Ni–Th 1.8 per nm² at 3.18 Å", "structure": {"cell_A": [[0.0, 6.846, 0.0], [-7.905, 0.0, 0.0], [0.0, 0.0, 43.2]], "symbols": "O Th O O Th O O Th O O Th O O Th O O Th O O Th O O Th O O Th O O Th O O Th O O Th O O Th O O Th O O Th O O Th O O Th O O Th O O Th O O Th O O Th O O Th O O Th O O Th O Ni Ni Ge Ge Ge Ge Ni Ni Ni Ni Ge Ge Ge Ge Ni Ni Ni Ni Ge Ge Ge Ge Ni Ni Ni Ni Ge Ge Ge Ge Ni Ni Ni Ni Ge Ge Ge Ge Ni Ni Ni Ni Ge Ge Ge Ge Ni Ni", "substrate_atoms": 72, "positions_from_the_learned_potential_A": [[-3.96, 0.0, 6.76], [-1.98, 1.14, 7.5], [-3.95, 2.28, 8.34], [-1.98, 1.14, 9.85], [-3.95, 2.28, 10.66], [-3.95, 6.85, 11.48], [-3.95, 2.28, 13.09], [-3.95, 6.85, 13.9], [-1.98, 1.14, 14.71], [-3.95, 6.85, 16.32], [-1.98, 1.14, 17.13], [-3.95, 2.28, 17.94], [-1.98, 1.12, 19.54], [-3.94, 2.29, 20.36], [-3.94, 6.82, 21.23], [-3.93, 2.37, 22.7], [-3.94, 0.02, 23.56], [-1.98, 1.12, 24.05], [-5.93, 3.42, 6.76], [-3.96, 4.56, 7.5], [-5.93, 5.71, 8.34], [-3.95, 4.56, 9.85], [-5.93, 5.7, 10.66], [-5.93, 3.42, 11.48], [-5.93, 5.7, 13.09], [-5.93, 3.42, 13.9], [-3.95, 4.56, 14.71], [-5.93, 3.42, 16.32], [-3.95, 4.56, 17.13], [-5.93, 5.7, 17.94], [-3.95, 4.58, 19.55], [-5.93, 5.7, 20.36], [-5.92, 3.4, 21.12], [-6.03, 5.59, 22.73], [-5.92, 3.41, 23.54], [-3.92, 4.58, 24.32], [-0.0, 0.0, 6.76], [-5.93, 1.14, 7.5], [-0.0, 2.28, 8.34], [-5.93, 1.14, 9.85], [-0.0, 2.28, 10.66], [-7.9, 6.85, 11.48], [-7.9, 2.28, 13.09], [-7.9, 6.85, 13.9], [-5.93, 1.14, 14.71], [-7.9, 6.85, 16.32], [-5.93, 1.14, 17.13], [-7.9, 2.28, 17.94], [-5.92, 1.11, 19.54], [-0.01, 2.3, 20.36], [-7.9, 0.05, 21.19], [-0.02, 2.41, 22.72], [-0.0, 0.08, 23.54], [-5.93, 1.13, 23.87], [-1.98, 3.42, 6.76], [-0.0, 4.56, 7.5], [-1.98, 5.71, 8.34], [-7.9, 4.56, 9.85], [-1.98, 5.7, 10.66], [-1.98, 3.42, 11.48], [-1.98, 5.7, 13.09], [-1.98, 3.42, 13.9], [-7.9, 4.56, 14.71], [-1.98, 3.42, 16.32], [-7.9, 4.56, 17.13], [-1.98, 5.7, 17.94], [-7.9, 4.59, 19.55], [-1.97, 5.69, 20.37], [-1.98, 3.42, 21.13], [-1.87, 5.61, 22.75], [-1.98, 3.4, 23.62], [-0.01, 4.41, 24.77], [-3.39, 4.44, 36.31], [-7.34, 2.72, 36.26], [-5.71, 4.44, 36.44], [-1.07, 4.43, 35.83], [-3.13, 2.72, 34.82], [-6.35, 2.72, 34.18], [-4.72, 4.43, 34.04], [-0.8, 2.72, 34.02], [-6.96, 4.43, 32.56], [-3.05, 2.72, 32.5], [-1.38, 4.43, 32.46], [-4.61, 4.43, 31.75], [-6.73, 2.71, 30.95], [-2.03, 2.71, 30.23], [-0.37, 4.43, 30.26], [-4.36, 2.76, 30.13], [-2.64, 4.45, 28.65], [-6.62, 2.7, 28.65], [-4.96, 4.45, 28.45], [-0.31, 4.41, 28.0], [-2.32, 2.77, 26.9], [-5.56, 2.66, 26.51], [-3.95, 4.47, 26.26], [-7.89, 2.97, 26.24], [-3.39, 1.01, 36.31], [-7.34, 6.15, 36.26], [-5.71, 1.01, 36.44], [-1.07, 1.01, 35.83], [-3.13, 6.15, 34.82], [-6.35, 6.14, 34.18], [-4.72, 1.01, 34.04], [-0.8, 6.15, 34.02], [-6.96, 1.01, 32.56], [-3.05, 6.15, 32.5], [-1.38, 1.01, 32.46], [-4.61, 1.01, 31.75], [-6.73, 6.16, 30.94], [-2.02, 6.17, 30.23], [-0.35, 1.02, 30.06], [-4.35, 6.11, 30.13], [-2.54, 1.02, 28.6], [-6.62, 6.17, 28.63], [-4.93, 1.0, 28.61], [-0.23, 1.02, 27.6], [-2.29, 6.15, 26.85], [-5.61, 6.23, 26.42], [-3.93, 1.01, 26.5], [-7.89, 5.87, 26.25]], "relaxed_positions_A": [[-3.96, 0.0, 6.76], [-1.98, 1.14, 7.5], [-3.95, 2.28, 8.34], [-1.98, 1.14, 9.85], [-3.95, 2.28, 10.66], [-3.95, 6.85, 11.48], [-3.95, 2.28, 13.09], [-3.95, 6.85, 13.9], [-1.98, 1.14, 14.71], [-3.95, 6.85, 16.32], [-1.98, 1.14, 17.13], [-3.95, 2.28, 17.94], [-1.99, 1.13, 19.55], [-3.95, 2.29, 20.35], [-3.95, 6.83, 21.22], [-3.94, 2.36, 22.72], [-3.94, 0.02, 23.55], [-2.0, 1.13, 24.11], [-5.93, 3.42, 6.76], [-3.96, 4.56, 7.5], [-5.93, 5.71, 8.34], [-3.95, 4.56, 9.85], [-5.93, 5.7, 10.66], [-5.93, 3.42, 11.48], [-5.93, 5.7, 13.09], [-5.93, 3.42, 13.9], [-3.95, 4.56, 14.71], [-5.93, 3.42, 16.32], [-3.95, 4.56, 17.13], [-5.93, 5.7, 17.94], [-3.96, 4.58, 19.55], [-5.94, 5.71, 20.36], [-5.93, 3.41, 21.13], [-6.04, 5.61, 22.75], [-5.91, 3.41, 23.53], [-3.93, 4.58, 24.31], [-0.0, 0.0, 6.76], [-5.93, 1.14, 7.5], [-0.0, 2.28, 8.34], [-5.93, 1.14, 9.85], [-0.0, 2.28, 10.66], [-7.9, 6.85, 11.48], [-7.9, 2.28, 13.09], [-7.9, 6.85, 13.9], [-5.93, 1.14, 14.71], [-7.9, 6.85, 16.32], [-5.93, 1.14, 17.13], [-7.9, 2.28, 17.94], [-5.92, 1.12, 19.54], [-0.01, 2.3, 20.35], [-7.91, 0.06, 21.19], [-0.03, 2.4, 22.74], [-0.01, 0.1, 23.54], [-5.93, 1.14, 23.95], [-1.98, 3.42, 6.76], [-0.0, 4.56, 7.5], [-1.98, 5.71, 8.34], [-7.9, 4.56, 9.85], [-1.98, 5.7, 10.66], [-1.98, 3.42, 11.48], [-1.98, 5.7, 13.09], [-1.98, 3.42, 13.9], [-7.9, 4.56, 14.71], [-1.98, 3.42, 16.32], [-7.9, 4.56, 17.13], [-1.98, 5.7, 17.94], [-7.9, 4.59, 19.55], [-1.97, 5.7, 20.36], [-1.98, 3.42, 21.13], [-1.87, 5.63, 22.76], [-2.0, 3.4, 23.6], [-0.03, 4.35, 24.85], [-3.35, 4.39, 36.37], [-7.31, 2.68, 36.32], [-5.67, 4.39, 36.5], [-1.03, 4.39, 35.89], [-3.1, 2.68, 34.88], [-6.31, 2.67, 34.24], [-4.68, 4.39, 34.09], [-0.76, 2.68, 34.08], [-6.92, 4.39, 32.62], [-3.01, 2.68, 32.56], [-1.35, 4.39, 32.51], [-4.57, 4.39, 31.8], [-6.67, 2.65, 31.01], [-1.98, 2.66, 30.29], [-0.3, 4.38, 30.33], [-4.31, 2.7, 30.17], [-2.65, 4.4, 28.71], [-6.63, 2.64, 28.71], [-4.97, 4.4, 28.5], [-0.33, 4.38, 28.09], [-2.32, 2.72, 26.95], [-5.56, 2.6, 26.56], [-3.98, 4.41, 26.28], [-7.87, 2.97, 26.32], [-3.35, 0.97, 36.37], [-7.31, 6.1, 36.32], [-5.67, 0.97, 36.5], [-1.03, 0.96, 35.89], [-3.1, 6.1, 34.88], [-6.31, 6.1, 34.24], [-4.68, 0.96, 34.09], [-0.76, 6.1, 34.08], [-6.92, 0.96, 32.62], [-3.01, 6.1, 32.56], [-1.35, 0.96, 32.51], [-4.57, 0.96, 31.8], [-6.67, 6.12, 31.01], [-1.97, 6.12, 30.29], [-0.3, 0.97, 30.1], [-4.3, 6.07, 30.17], [-2.56, 0.96, 28.68], [-6.63, 6.12, 28.7], [-4.94, 0.95, 28.68], [-0.25, 0.95, 27.63], [-2.3, 6.08, 26.9], [-5.61, 6.18, 26.47], [-3.92, 0.94, 26.59], [-7.87, 5.79, 26.31]], "largest_force_eV_per_A": 0.043}, "run_times": ["structure search with the learned potential PET-MAD and D3 (120 atoms): 158 s on 16 vCPUs (AMD EPYC).", "r²SCAN+rVV10 potentials and edges of a bulk crystal in our DFT code (3 atoms): 4 s on 16 vCPUs (AMD EPYC).", "HSE06 band edges of a bulk crystal in our DFT code (3 atoms): 6 s on 16 vCPUs (AMD EPYC).", "r²SCAN+rVV10 relaxation of a slab in our DFT code, 5 runs (48 to 120 atoms): 26 to 360 s each on 16 vCPUs (AMD EPYC, Intel Xeon).", "r²SCAN+rVV10 single point of a slab in our DFT code, 5 runs (48 to 120 atoms): 80 to 605 s each on 16 vCPUs (Intel Xeon)."]}